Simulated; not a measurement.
{"property": "segregation of a dopant, solute or vacancy to a planar fault", "host": "W", "host_structure": "bcc", "fault": "top of the slip by 1/2[1 1 -1] on (1 1 2)", "guest": "Pt on a site of W", "series": ["Guests on sites of W at the top of the slip by 1/2[1 1 -1] on (1 1 2) in bcc W"], "definition": "A segregation energy is that of the cell with the guest at a site, less that with it at the reference, 11.1 Å from the fault's middle. A negative one means that the fault binds the guest. The crystal has slipped by 0.43 of the vector, where its energy is highest, so a negative one lowers the barrier to slip.", "method": "r²SCAN, with plane waves and PAW, in a fixed periodic cell of 102 sites, in which the faults lie 22 Å apart and the guest 9.0 Å from its images. The learned potential PET-MAD, which knows no charge, relaxed 15 starts, with the guest or its neighbours pushed off each site. r²SCAN relaxed every atom, from each ideal site, keeping each start's symmetry, with each atomic plane's centre held sideways. The plane waves faded out smoothly about a cutoff of 570 eV, with Gaussian smearing of 0.2 eV, and energies are taken to zero width. It was relaxed on 4×4×1 k-points, and its energy is on 7×7×2. The DFT code's search for lower electronic states ran on each final structure, on the coarser mesh, and included magnetic ones. PBEsol and RPBE repeated the main sites as single points on r²SCAN's structures, at 330 and 330 eV. The structures were scaled by 0.995 for PBEsol and 1.009 for RPBE, which brings the pure host to that functional's own volume. There is no spin–orbit coupling, and no vibration or temperature. Neighbours are listed out to 3.35 Å, or to 1.22 times the nearest one's distance if that is more.", "known_errors": "These segregation energies haven't been checked against measurements. Wider or longer cells, or denser k-meshes, moved the energies of ten substitutional solutes in nonmagnetic elemental metals by 0.005 eV (5%) on average, and at most by 0.02. Larger cells weren't tried in compounds. A search with three times the starts and no symmetry changed one of 13 cases drawn at random, none of them an interstitial, by over 0.01 eV. That was Ni in TiN, by 0.06, which can leave its site in several directions. A metal's expansion is an estimate, corrected by the finer mesh's stress and a guessed stiffness, and can differ by 0.05 Å from its relaxed structure's.", "segregation_energy_on_the_site_nearest_the_fault's_middle_eV": {"r2SCAN": -1.508, "PBEsol": -1.455, "RPBE": -1.409}, "agreement": "The methods agree on the sign. They span 0.099, or 7% of their mean size.", "sites": [{"height_ang": -0.75, "segregation_energy_eV": {"r2SCAN": -1.508, "PBEsol": -1.455, "RPBE": -1.409}, "r2SCAN": {"without_the_guest": {"neighbours_ang": "2 W at 2.713, 5 W at 2.743, 1 W at 2.869, 3 W at 3.168", "bader_charge_e": -0.03}, "neighbours_ang": "1 W at 2.681, 2 W at 2.721, 2 W at 2.735, 1 W at 2.801, 1 W at 2.851, 1 W at 2.877, 2 W at 3.090, 1 W at 3.095", "move_off_the_site_ang": 0.07, "bader_charge_e": -1.27, "segregation_on_the_coarser_mesh_eV": -1.546}}, {"height_ang": -2.04, "segregation_energy_eV": {"r2SCAN": -0.962, "PBEsol": -0.899, "RPBE": -0.879}, "r2SCAN": {"without_the_guest": {"neighbours_ang": "1 W at 2.736, 4 W at 2.743, 2 W at 2.747, 1 W at 2.869, 1 W at 3.162, 4 W at 3.169", "bader_charge_e": 0.03}, "neighbours_ang": "4 W at 2.776, 1 W at 2.779, 2 W at 2.796, 1 W at 2.812, 1 W at 3.109, 1 W at 3.116, 1 W at 3.155, 2 W at 3.166", "move_off_the_site_ang": 0.04, "bader_charge_e": -1.27, "segregation_on_the_coarser_mesh_eV": -0.997}}, {"height_ang": -3.34, "segregation_energy_eV": {"r2SCAN": -0.193}, "r2SCAN": {"without_the_guest": {"neighbours_ang": "1 W at 2.732, 2 W at 2.738, 5 W at 2.745, 1 W at 3.158, 2 W at 3.163, 3 W at 3.170", "bader_charge_e": 0.01}, "neighbours_ang": "1 W at 2.750, 3 W at 2.768, 2 W at 2.779, 2 W at 2.800, 1 W at 3.099, 1 W at 3.114, 1 W at 3.120, 1 W at 3.143, 1 W at 3.153, 1 W at 3.160", "move_off_the_site_ang": 0.04, "bader_charge_e": -1.27, "segregation_on_the_coarser_mesh_eV": -0.194}}, {"height_ang": -9.8, "segregation_energy_eV": {"r2SCAN": 0.02}, "r2SCAN": {"without_the_guest": {"neighbours_ang": "8 W at 2.744, 6 W at 3.169", "bader_charge_e": 0.0}, "neighbours_ang": "3 W at 2.775, 3 W at 2.782, 2 W at 2.788, 1 W at 3.125, 2 W at 3.132, 2 W at 3.136, 1 W at 3.142", "move_off_the_site_ang": 0.01, "bader_charge_e": -1.28, "segregation_on_the_coarser_mesh_eV": 0.022}}, {"height_ang": -11.09, "role": "the reference", "stands_at_eV": 0.0, "r2SCAN": {"without_the_guest": {"neighbours_ang": "8 W at 2.744, 6 W at 3.169", "bader_charge_e": 0.0}, "neighbours_ang": "6 W at 2.780, 2 W at 2.785, 2 W at 3.130, 4 W at 3.135", "move_off_the_site_ang": 0.0, "bader_charge_e": -1.29}}], "relaxation_volume_at_the_reference_from_the_cell's_pressure_r2SCAN_ang3": -0.3, "clean_fault_r2SCAN": {"energy_mJ_per_m2": 2019, "expansion_along_the_normal_ang": 0.19, "volume_for_each_site_ang3": 16.05}, "perfect_crystal_r2SCAN": {"space_group": "Im-3m (229)", "unstrained_cell_to_which_the_indices_refer": {"a_ang": 3.169, "b_ang": 3.169, "c_ang": 3.169, "alpha": 90.0, "beta": 90.0, "gamma": 90.0}, "bulk_modulus_at_fixed_shape_and_sites_GPa": 319}, "structures_r2SCAN": {"about": "The atoms are those nearest the guest, in Å from it, with z along the fault's normal.", "cell_ang": [[0.0, -8.963, 0.0], [8.233, 4.482, 0.0], [0.65, -2.241, 22.181]], "at_a_height_of_-0.75_ang": ["Pt 0.000 0.000 0.000", "W 0.899 -0.003 -2.525", "W -0.307 2.216 1.547", "W -0.307 -2.220 1.545", "W -0.939 2.266 -1.206", "W -0.937 -2.271 -1.207", "W 2.800 -0.003 0.081", "W -2.850 -0.007 0.080", "W 0.635 -0.003 2.806", "W 1.796 2.211 -1.193", "W 1.795 -2.218 -1.193", "W -1.838 -0.003 -2.491", "W -2.123 -0.003 2.885", "W 2.461 2.278 1.593", "W 2.463 -2.286 1.592", "W -3.020 2.230 1.578", "W -3.018 -2.238 1.578", "W -0.021 2.235 -3.787", "W 3.360 -0.004 2.840", "W -0.022 -2.242 -3.788", "W 3.637 -0.004 -2.506", "W -3.669 2.236 -1.215", "W -3.669 -2.245 -1.217", "W -0.012 -4.485 0.069", "W -1.199 2.234 4.148", "W -1.198 -2.240 4.149", "W 1.538 2.234 4.153", "W 1.539 -2.241 4.153"], "at_the_reference": ["Pt 0.000 0.000 0.000", "W 0.915 2.272 1.312", "W -0.915 -2.272 -1.312", "W 0.917 -2.272 1.312", "W -0.917 2.272 -1.312", "W 0.924 0.000 -2.624", "W -0.924 0.000 2.624", "W 2.785 0.000 -0.001", "W -2.785 0.000 0.001", "W 1.809 0.000 2.554", "W -1.809 0.000 -2.554", "W 1.816 -2.213 -1.278", "W -1.816 2.213 1.278", "W 1.817 2.213 -1.278", "W -1.817 -2.213 1.278", "W 3.646 -2.238 1.295", "W -3.646 2.238 -1.295", "W 3.645 2.239 1.295", "W -3.645 -2.239 -1.295", "W -3.656 0.000 2.585", "W 3.656 0.000 -2.585", "W 0.001 -2.240 -3.881", "W -0.001 2.240 3.881", "W 0.001 2.240 -3.881", "W -0.001 -2.240 3.881", "W 0.000 4.482 0.000"]}, "run_times": ["r²SCAN relaxation of the perfect crystal, in the DFT code (1 atoms): 11 s on 8 vCPUs (AMD EPYC).", "r²SCAN single points of the perfect crystal, in the DFT code (17 atoms): 306 s on 8 vCPUs (AMD EPYC).", "r²SCAN relaxations and single points along a slip, in the DFT code, 2 runs (17 atoms): 165 to 1,400 s each on 16 vCPUs (AMD EPYC).", "a search of a guest's sites and forms on the learned potential PET-MAD (102 atoms): 44 s on 16 vCPUs (AMD EPYC).", "r²SCAN runs of the wide cell without a guest, in the DFT code, 2 runs (102 atoms): 302 to 457 s each on 16 vCPUs (AMD EPYC, AMD EPYC 9755).", "r²SCAN relaxation and single point of a guest at one site, in the DFT code, 5 runs (102 atoms): 1,982 to 3,708 s each on 16 vCPUs (AMD EPYC, AMD EPYC 9755, Intel Xeon).", "PBEsol search for the perfect crystal's volume, in the DFT code (1 atoms): 5 s on 8 vCPUs (AMD EPYC).", "PBEsol single points on r²SCAN's structures, in the DFT code, 3 runs (102 atoms): 553 to 919 s each on 16 vCPUs (Intel Xeon, Intel Xeon Platinum 8488C).", "RPBE search for the perfect crystal's volume, in the DFT code (1 atoms): 5 s on 8 vCPUs (AMD EPYC).", "RPBE single points on r²SCAN's structures, in the DFT code, 3 runs (102 atoms): 529 to 1,042 s each on 16 vCPUs (AMD EPYC 9755, Intel Xeon)."]}